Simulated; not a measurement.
{"formula": "Ba4Ti2IrO10", "space_group": "Cmce", "property": "magnetic ground state among collinear orders", "method": {"name": "r²SCAN", "program": "The DFT code, and the DFT code for spin–orbit coupling, in r²SCAN's locally collinear form", "known_error": "On insulators without a U in our tests, it told rightly whether a magnet has a net moment or is an antiferromagnet in 124 of 135, missed measured ordered moments by 0.4 μB on average, and gave an order to 9 of 22 that really have none. Its competing phases and elements may have used one too. Put on one zero, their energies agreed within 0.13 meV per atom in nine of ten, but about one magnetic run in fifty ended in another state."}, "notes": ["The moments are spins alone, and a site's is that within a sphere whose radius is about 0.4 of its atom's shortest bond. That holds only a third to three quarters of a 4d or 5d ion's spin.", "A label such as O2 counts that element's sites, in the structure's order.", "The values with spin–orbit coupling rest on a further run, with no atom moved and the spins started along c. All the others leave it out.", "The magnetic orders were compared without spin–orbit coupling, which is strong on Ir, and can change which is lowest."], "caution": "Some of these results are doubtful; see the notes after them.", "values": {"magnetic_order": "antiferromagnetic", "kind_of_order_is_decided_in_this_method": true, "net_moment_μB_per_formula_unit": 0.0, "site_moments_μB": {"Ir": [0.45, -0.45], "O2": [0.12, -0.12]}, "with_spin_orbit": {"sizes_of_spin_moments_μB": {"Ir": 0.12}}, "without_it_on_the_same_k_points": {"sizes_of_spin_moments_μB": {"Ir": 0.45}}, "list_of_orders": [{"order": "the ground state's order (spins opposed in all of the Ir–Ir pairs at 5.81 Å, half at 7.13 Å and half at 7.30 Å)", "energy_meV_per_magnetic_atom": -1.6}, {"order": "spins opposed in none of the Ir–Ir pairs at 5.81 Å, none at 7.13 Å and all at 7.30 Å", "energy_meV_per_magnetic_atom": 0.0}, {"order": "parallel spins", "energy_meV_per_magnetic_atom": 0}, {"order": "spins opposed in none of the Ir–Ir pairs at 5.81 Å, half at 7.13 Å and none at 7.30 Å", "energy_meV_per_magnetic_atom": 0.1}]}, "structure": {"cell": {"a": 5.811, "b": 13.402, "c": 13.032}, "sites": [["Ba", "8f", 0, 0.0312, 0.3603], ["Ba", "8f", 0, 0.2368, 0.1059], ["Ti", "8f", 0, 0.1359, 0.8458], ["Ir", "4a", 0, 0, 0], ["O", "8e", 0.25, 0.3807, 0.25], ["O", "8f", 0, 0.0363, 0.1479], ["O", "8f", 0, 0.2307, 0.3471], ["O", "16g", 0.226, 0.1103, 0.9624]], "relaxed_in": "r²SCAN", "starting_structure": "a guess, made by putting other elements into another crystal's structure, and relaxing or resizing it with learned potentials"}, "ground_state": {"method": "r²SCAN", "program": "The DFT code, and the DFT code for spin–orbit coupling, in r²SCAN's locally collinear form", "energy_above_hull_meV_per_atom": 0}, "notes_on_the_results": {"notes": ["By their coarse meshes of k-points, the list's energies can be several meV off.", "Spins are opposed in all of the Ir–Ir pairs at 5.81 Å and in half at 7.13 Å. The spins form (110) layers 2.7 Å apart, two up and two down.", "This is the lowest state found from eight collinear starts. The list's distances and energies, per Ir, are from rougher runs with fewer k-points, on the structure relaxed from parallel spins. With the full k-points, and relaxed only where that promised a gain, this state lies 1.6 meV per Ir below parallel spins. Relaxing this order promised next to no gain, so its structure is the one to which the parallel start relaxed. The list leaves out further states, from +0.1 up.", "Without a U, the gap in r²SCAN of a compound with moments on an open d shell can be several times too narrow.", "The two runs' gaps are 0.56 eV with the coupling and 0.36 eV without it, and the gap that is given adds that change to the ground state's own. With the coupling, single spins ended up to 90° from their starting order and axis, so its changes include that.", "With spin–orbit coupling, Ir's spin density can point many ways within each atom, and r²SCAN has no unique form for that. The run with it takes the locally collinear form, which follows the spin's direction at each point. The gap and Ir's spin can depend strongly on that choice, and on the code. The projected form, which is the DFT code's default and takes only the spin along one axis, tends to give narrower gaps, and the multicollinear form wider ones. None is known to be the most accurate.", "The integral of the spin density's size, whatever its direction, is 1.08 μB per formula unit with the coupling and 1.10 without it."]}}